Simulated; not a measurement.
{"material": "amorphous Sr₃₉Al₃₃Sc₁₉Si₉ oxide", "family": "silicate, aluminate and oxynitride glasses", "design": {"Al": 33, "Mg": 0, "Sr": 39, "La": 0, "Y": 0, "Sc": 19, "Ta": 0, "Ti": 0, "nitrogen": 0}, "nominal_atomic_percent": {"Sr": 16.6, "Al": 14.04, "Sc": 8.09, "Si": 3.83, "O": 57.45}, "method": "One small cell of this glass, which a learned potential quenched from the melt. r²SCAN in the DFT code relaxed the atoms without spin, in a cell whose volume the potential had set, and HSE06 was run on the result. A gap lies between a cell's highest filled and lowest empty levels at Γ, so tail and defect states count. The formation energy is from the elements' crystals and O₂ and N₂ molecules, with no correction. The quench is many orders of magnitude faster than any real melt's, and the glass has no hydrogen or pores, so a deposited film may be denser or lighter. This composition may crystallise or unmix when it is really melted.", "check_against_measurements": "None of these values has been checked against measurements.", "atoms_in_the_cell": {"Al": 12, "O": 47, "Sc": 6, "Si": 3, "Sr": 14}, "shows_crystalline_order": false, "formation_energy_ev_per_atom": -3.261, "r2scan_gap_ev": 4.036, "hse06_gap_ev": 5.048, "relaxation": {"converged": true, "steps": 9, "energy_change_ev": -0.1, "largest_force_left_ev_per_angstrom": 0.019}, "structure_from_the_learned_potential": {"cubic_cell_side_angstrom": 10.643, "positions_angstrom": {"Al": [[0.046, 6.649, 0.944], [5.477, 9.348, 1.628], [3.226, 3.366, 4.551], [0.735, 3.491, 6.449], [7.446, 3.247, 8.893], [10.445, 3.998, 9.669], [10.352, 9.593, 0.31], [7.513, 0.007, 3.568], [10.395, 8.437, 7.873], [5.187, 2.052, 0.58], [6.515, 1.125, 6.745], [0.024, 9.658, 4.807]], "O": [[8.709, 7.881, 8.183], [3.785, 1.761, 3.962], [3.001, 8.949, 6.42], [2.446, 3.383, 6.104], [3.6, 6.47, 6.819], [0.998, 3.103, 10.621], [2.271, 4.05, 3.241], [1.753, 7.051, 1.124], [5.486, 3.307, 1.89], [7.805, 7.16, 5.422], [7.11, 4.925, 8.559], [2.055, 1.372, 8.924], [6.25, 2.323, 9.843], [1.582, 10.301, 4.199], [9.038, 2.934, 9.654], [7.916, 4.103, 1.128], [3.751, 8.159, 8.873], [9.626, 8.074, 0.853], [10.227, 2.624, 2.627], [3.127, 7.246, 3.96], [9.087, 10.1, 4.091], [10.356, 9.619, 6.559], [1.116, 9.948, 1.303], [5.538, 8.31, 6.691], [10.432, 4.384, 5.23], [0.295, 4.165, 8.0], [0.159, 1.858, 6.296], [10.101, 5.86, 2.371], [3.13, 3.966, 9.283], [3.783, 9.152, 2.074], [6.318, 8.413, 0.439], [6.725, 0.888, 4.948], [7.261, 3.899, 3.753], [10.365, 5.668, 10.173], [9.255, 0.345, 0.201], [0.654, 7.072, 7.228], [0.339, 9.31, 9.296], [4.81, 4.05, 4.841], [7.446, 2.56, 7.217], [0.417, 7.996, 4.246], [6.41, 9.357, 3.171], [3.4, 2.042, 0.424], [7.553, 1.398, 2.529], [6.207, 5.886, 2.32], [4.807, 1.325, 6.866], [5.387, 0.338, 0.898], [7.444, 10.493, 7.508]], "Sc": [[1.918, 8.555, 2.661], [7.558, 8.619, 6.731], [8.866, 2.202, 1.194], [0.272, 4.379, 3.288], [5.737, 2.461, 3.872], [1.911, 7.375, 5.59]], "Si": [[6.803, 4.373, 2.246], [4.048, 8.0, 7.307], [2.406, 2.649, 9.882]], "Sr": [[4.312, 9.921, 4.507], [7.635, 6.525, 10.339], [8.644, 7.623, 3.216], [9.049, 5.637, 6.956], [7.078, 10.328, 9.897], [4.708, 3.78, 7.444], [2.41, 0.799, 6.562], [8.947, 2.314, 4.806], [2.932, 9.953, 10.274], [2.068, 6.176, 9.007], [10.031, 0.938, 8.34], [1.781, 1.437, 2.395], [5.545, 6.367, 4.843], [3.639, 5.735, 2.024]]}}, "structure_relaxed_by_dft": {"cubic_cell_side_angstrom": 10.643, "positions_angstrom": {"Al": [[0.049, 6.628, 0.936], [5.49, 9.369, 1.631], [3.217, 3.332, 4.552], [0.731, 3.479, 6.469], [7.42, 3.286, 8.906], [10.422, 4.006, 9.658], [10.372, 9.582, 0.315], [7.535, 0.026, 3.582], [10.43, 8.46, 7.847], [5.172, 2.07, 0.586], [6.473, 1.107, 6.753], [0.068, 9.695, 4.81]], "O": [[8.73, 7.918, 8.149], [3.822, 1.764, 3.921], [2.998, 8.899, 6.35], [2.439, 3.31, 6.108], [3.587, 6.446, 6.804], [0.978, 3.14, 0.004], [2.242, 4.012, 3.257], [1.769, 7.0, 1.107], [5.498, 3.317, 1.896], [7.812, 7.172, 5.424], [7.19, 4.977, 8.593], [2.031, 1.411, 8.943], [6.201, 2.372, 9.835], [1.599, 10.387, 4.223], [9.025, 2.916, 9.641], [7.937, 4.092, 1.127], [3.715, 8.173, 8.836], [9.647, 8.069, 0.876], [10.214, 2.614, 2.666], [3.115, 7.152, 3.903], [9.102, 10.111, 4.124], [10.463, 9.67, 6.565], [1.152, 9.91, 1.296], [5.517, 8.281, 6.682], [10.454, 4.394, 5.237], [0.324, 4.188, 8.008], [0.105, 1.87, 6.331], [10.103, 5.85, 2.373], [3.129, 3.978, 9.307], [3.798, 9.167, 2.098], [6.317, 8.455, 0.422], [6.707, 0.924, 4.939], [7.244, 3.932, 3.749], [10.327, 5.682, 10.15], [9.285, 0.346, 0.226], [0.658, 7.08, 7.197], [0.352, 9.308, 9.293], [4.793, 4.032, 4.854], [7.321, 2.592, 7.23], [0.478, 8.043, 4.217], [6.425, 9.386, 3.173], [3.38, 2.06, 0.446], [7.585, 1.417, 2.538], [6.201, 5.876, 2.259], [4.753, 1.216, 6.855], [5.387, 0.359, 0.894], [7.449, 10.496, 7.486]], "Sc": [[1.963, 8.498, 2.629], [7.534, 8.611, 6.739], [8.891, 2.192, 1.212], [0.268, 4.374, 3.294], [5.744, 2.486, 3.859], [1.933, 7.316, 5.549]], "Si": [[6.819, 4.379, 2.233], [4.025, 7.976, 7.281], [2.383, 2.674, 9.913]], "Sr": [[4.314, 10.004, 4.534], [7.655, 6.537, 10.399], [8.701, 7.634, 3.243], [9.078, 5.682, 6.984], [7.076, 10.36, 9.897], [4.653, 3.681, 7.454], [2.318, 0.738, 6.604], [8.936, 2.332, 4.848], [2.956, 9.979, 10.258], [2.051, 6.165, 8.962], [9.994, 0.916, 8.35], [1.767, 1.407, 2.399], [5.559, 6.343, 4.838], [3.637, 5.618, 1.981]]}}, "run_times": ["a learned potential's quench at 7 K/ps in LAMMPS, 4 melts to a run, 4 runs (397 to 400 atoms): 3,093 to 3,905 s each on 4 vCPUs (AMD EPYC).", "a learned potential's quench of 6 small cells in LAMMPS (80 atoms): 188 s on 4 vCPUs (AMD EPYC).", "r²SCAN relaxation, 6 runs (80 to 82 atoms): 29 to 87 s each on 16 vCPUs (AMD EPYC, Intel Xeon).", "r²SCAN single point, 6 runs (80 to 82 atoms): 7 to 13 s each on 16 vCPUs (Intel Xeon).", "HSE06 single point, 6 runs (80 to 82 atoms): 30 to 61 s each on 16 vCPUs (Intel Xeon)."]}